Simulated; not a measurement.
{"formula": "LiRu3O8", "space_group": "P2_1/c", "property": "orbital make-up of the electronic states", "method": {"name": "r²SCAN, with Löwdin's projections of the states", "program": "our DFT code", "known_error": "In our tests on 61 crystals, our DFT code and VASP agreed within 0.05 eV on a centre and 1 point on a share nine times in ten, but another choice of orbitals often changes a share by 10 to 60% of itself, and typically moves a centre by 0.1 eV, or by 0.3 for an early metal's d and 0.7 for a metal's p."}, "notes": ["Our DFT code projects the states on free atoms' orbitals, made orthogonal by Löwdin's method, and our own script averages over energy, so counts and shares are approximate.", "A shell's centre is the mean energy of the middle 80% of its filled states, over all its element's atoms, and its marks are the means around their 10% and 90% points. Its count includes its share of the bonds, so a formally empty shell has one too.", "What a shell has below the lowest energy that is counted, as in the 2s bands of N, O and F, is left out, so its count can be short.", "Energies are from the valence-band top, and states are counted down to −12 eV. A shell may have gaps between its marks, so its centre is a mean and needn't be a level. Weight in a distant band can pull a mark far out, and the centre too.", "The shares of the highest filled and the lowest empty state are means over any states that are degenerate with them. Those within 0.3 eV can differ, since a flatter band nearby can outweigh that state.", "The rest of the states lies in shells that aren't named, such as most elements' outer s, or in no orbital, as between the atoms. Most metals' empty p shells aren't projected on, so their neighbours' counts and shares take in part of that weight.", "The remaining notes are on the crystal's structure and ground state.", "r²SCAN can choose the wrong magnetic order, or give one to a crystal that really has none."], "caution": "The crystal's structure or ground state is in some doubt; see the notes after the results.", "structure": {"cell": {"a": 5.505, "b": 4.58, "c": 10.088, "beta": 95.94}, "sites": [["Li", "2a", 0, 0, 0], ["Ru", "2d", 0.5, 0, 0.5], ["Ru", "4e", 0.2383, 0.0056, 0.7554], ["O", "4e", 0.0104, 0.2107, 0.1797], ["O", "4e", 0.2391, 0.6733, 0.0833], ["O", "4e", 0.2854, 0.2109, 0.9166], ["O", "4e", 0.487, 0.7087, 0.8293]], "relaxed_in": "r²SCAN", "starting_structure": "a guess, made by putting other elements into another crystal's structure, and relaxing or resizing it with learned potentials"}, "values": {"filled_shells": {"Ru 4d": {"electrons_per_atom": 5.6, "centre_eV": -4.41, "lower_mark_eV": -7.4, "upper_mark_eV": -0.7}, "O 2p": {"electrons_per_atom": 4.8, "centre_eV": -3.9, "lower_mark_eV": -7.0, "upper_mark_eV": -1.2}}, "shares_within_0.3_eV_of_the_valence_band_top_percent": {"O 2p": 57, "Ru 4d": 41, "the rest": 2}, "shares_within_0.3_eV_of_the_conduction_band_bottom_percent": {"Ru 4d": 65, "O 2p": 31, "the rest": 4}, "shares_of_the_highest_filled_state_percent": {"O 2p": 58, "Ru 4d": 40, "the rest": 2}, "shares_of_the_lowest_empty_state_percent": {"Ru 4d": 67, "O 2p": 29, "the rest": 4}}, "ground_state": {"method": "r²SCAN", "program": "our DFT code", "energy_above_hull_meV_per_atom": 0, "magnetic_order": "antiferromagnetic"}, "notes_on_the_results": {"notes": ["The remaining notes are on the crystal's structure and ground state.", "Without a U, the gap in r²SCAN of a compound with moments on an open d shell can be several times too narrow.", "The ground state leaves out spin–orbit coupling, which is strong on Ru, and can change or remove the moments, and with them the order and any gap."]}, "run_times": {"this_property": ["Our DFT code, r²SCAN single point with density of states (48 atoms, 63 k-points, 360-point k-mesh for the density of states, spin-polarised): 3.8 min on 16 vCPUs (AMD EPYC)."]}}